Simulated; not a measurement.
{"formula": "YGeF7", "space_group": "P2_1/c", "property": "effective masses", "method": {"name": "r²SCAN without spin–orbit coupling or phonons, as the bare bands' conductivity masses, averaged over each edge's carriers at 300 K", "program": "The DFT code and BoltzTraP2 26.3.1", "known_error": "We have no test on bands as narrow as its holes', whose masses depend strongly on the functional, and whose real carriers often hop as small polarons, while in our tests the electrons' masses of 12 semiconductors were 8% off HSE06's."}, "notes": ["A carrier's mass is the harmonic mean over directions.", "The distance to the next band is the least at one k-point, among the states within 0.1 eV of the edge.", "A density-of-states mass gives the effective density of states at 300 K, and can lie under the conductivity mass where a band isn't parabolic.", "Values are capped at 50 mₑ. A heavier mass is only rough, and the interpolation's noise can make it far too light.", "The remaining notes are on the crystal's structure and ground state.", "The gap of a halide in r²SCAN is typically 25 to 35% too narrow, by our tests."], "caution": "The crystal's structure or ground state is in some doubt; see the notes after the results.", "values": {"electron_mass_mₑ": 0.87, "electron_masses_by_direction_mₑ": {"normal to the ab plane": 0.75, "along b": 0.9, "along a": 0.98}, "electron_density_of_states_mass_mₑ": 0.84, "effective_density_of_conduction_states_at_300_K_per_cm3": 1.9e+19, "conduction_bottom_at": "Γ", "distance_to_the_next_conduction_band_eV": 0.54, "hole_mass_mₑ": 25, "hole_masses_by_direction_mₑ": {"along b": 10, "at 8° from c": "over 50", "at 8° from the normal to the bc plane": "over 50"}, "hole_density_of_states_mass_mₑ": 18, "effective_density_of_valence_states_at_300_K_per_cm3": 1.9e+21, "valence_top_at": "Γ", "distance_to_the_next_valence_band_eV": 0.0}, "structure": {"cell": {"a": 8.625, "b": 5.324, "c": 11.562, "beta": 118.06}, "sites": [["Y", "4e", 0.189, 0.2391, 0.2636], ["Ge", "4e", 0.2746, 0.7423, 0.0428], ["F", "4e", 0.0352, 0.606, 0.7258], ["F", "4e", 0.0394, 0.7383, 0.9526], ["F", "4e", 0.2612, 0.5531, 0.1678], ["F", "4e", 0.2724, 0.0182, 0.1315], ["F", "4e", 0.2827, 0.042, 0.4604], ["F", "4e", 0.2923, 0.5665, 0.4217], ["F", "4e", 0.4904, 0.2301, 0.3635]], "relaxed_in": "r²SCAN", "starting_structure": "a guess, made by putting other elements into another crystal's structure, and relaxing or resizing it with learned potentials"}, "ground_state": {"method": "r²SCAN", "program": "dft", "energy_above_hull_meV_per_atom": 0, "magnetic_order": "none"}, "notes_on_the_results": {"notes": ["Holes, whose edge lies at Γ: 10.1 mₑ along b, 55 at 8° from c and 310 at 8° from the normal to the bc plane, with a harmonic mean of 24.9. Their density-of-states mass, with all bands and valleys, is 18.1 mₑ. At the edge's own wavevector, the next band lies 0.02 eV lower. Among the states within 0.1 eV of the edge, that vertical distance falls to zero.", "The remaining notes are on the crystal's structure and ground state.", "Learned potentials relaxed some other structures of this formula and put them higher, and DFT didn't calculate them, so one may still be lower."]}, "run_times": {"this_property": ["r²SCAN single point with band energies, 5 runs (36 atoms, 24 k-points): from 15 s (bands at 39 k-points) to 59 s (bands at 320 k-points) on 16 vCPUs (AMD EPYC), summing to 3.3 min.", "r²SCAN single point with band energies (36 atoms, 24 k-points, bands at 1 k-point): 15 s on 4 vCPUs (AMD EPYC).", "BoltzTraP2, band interpolation and Boltzmann transport (36 atoms, 16 bands, 288 irreducible k-points): 6 s on 4 vCPUs (AMD EPYC).", "Together these used 54 vCPU-minutes."]}}